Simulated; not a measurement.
{"property": "local vibrational modes of a defect", "host": "bixbyite Y₂O₃", "formula": "Y2O3", "defect": "Ca on a site of Y paired with N on a site of O", "symbol": "Ca_Y–N_O", "charge": "+3", "space_group_of_the_host": "Ia-3", "series": ["Local modes of N on a site of O paired with another defect, in bixbyite Y₂O₃", "Local modes of Ca_Y–N_O in bixbyite Y₂O₃, by charge", "Local modes of Ca_Y–N_O(+3) across hosts"], "method": "Every value is calculated by DFT, and not measured, in the plane-wave PAW program VASP 6.6.1, and is in the meta-GGA r²SCAN unless it's under another method's name. The cell has 80 sites, on the lattice of r²SCAN in our DFT code, with one mean-value k-point, a cutoff of 500 eV and the PAW files Ca_sv_GW, N_GW_new, O_GW_new and Y_sv. Its charge has a uniform background, and its forces no correction for that. Each run began with a rough one in PBEsol, from neutral atoms, whose mismatch in charge can set off a BRMIX warning there. The form and spin that it starts from were the lowest at this charge in HSE06, in a search of many sites, shapes and spins in our DFT code, on an earlier build, in which this charge is stable for some Fermi levels. That leaves out states whose carrier spreads into the host's bands. Such a search misses a lower form in about 4% of cases. r²SCAN relaxed that start, and moved the light atom (N#1) by ±0.02 Å along three axes. The other force constants began as the perfect supercell's in r²SCAN, with guessed springs for new bonds. Those that a local mode needs were then calculated, by further moves along it, until at least 95% of it lay along calculated moves. That analysis is by our own code. To compare methods, the screened hybrid HSE06 and the GGAs PBEsol and RPBE were each set to relax the defect in that cell, and to move it there along the highest of those modes, up to three (only the highest of a degenerate set), allowing for a small change in their shape. All keep that one lattice. Each method's own would change its values. There is no dispersion term, spin–orbit coupling, temperature or zero-point expansion of the lattice.", "lab_check": "For modes of heavier atoms, r²SCAN passed a check against 45 measured lines in semiconductors, with none in an oxide. It found no mode for one. Its harmonic values of the rest were 2.0% off on average and 9% at worst, and its changes between defects in one host were 8% off, with the right sign in 269 of the 270 that were over 3%. HSE06 was about 2% off, and PBEsol and RPBE 3 to 4% too low. Over both H and heavier atoms, 45 isotope shifts were 4.6% off. Most of the measured lines were read in abstracts, reviews and tables, and no mode in a gap of the host's bands was among them.", "known_error": "In 95 defects in oxides, nitrides and other crystals with wide gaps, a cell of about twice this size changed local modes by 0.5% on average and 2.6% at most, but for one that relaxed otherwise. A 2×2×2 k-mesh changed those of about 120 defects by 0.2% on average and 3% at most. Harder PAW files at 950 eV changed 115 defects' modes by 0.5% on average and 7% at most. Moving every atom changed three defects' by at most 0.2%. A mode near a band's edge can count as local in one cell and not in another, and one can be missed if it's weakly localised, above all in a gap, or if it lies mostly on a displaced neighbour. Under 1,000 cm⁻¹ HSE06's values, which come from its forces, are now and then rough. ", "definitions": "A local mode here lies outside the perfect crystal's phonon bands (over 1% above their top, or in a gap and 2.5% clear of them), and has at least 30% of its kinetic energy on the light atoms and their neighbours. The defect's other atoms may have modes of their own, which are given apart, and only where they were calculated and lie over 2% above the bands. The point group is that of the atoms within about 3 Å of the defect, to 0.05 Å. Modes that it makes degenerate are given as one, at their mean, since the cell's shape and its k-points can split them, and can lower the point group too. Wavenumbers are harmonic unless they're called anharmonic, and are for each element's commonest isotope. Whether a mode shows in infrared absorption or Raman scattering isn't calculated. A light atom's force constants and own wavenumbers are with every other atom held, along its three principal axes, and aren't lines of a spectrum. Its quartiles are those of the wavenumbers among which its kinetic energy along that axis is shared once all atoms move. Inside the host's bands these are rough, since they rest mostly on the perfect crystal's force constants, and are no sharp lines. A small v is a vacancy.", "structure_in_r²SCAN": {"shape": "One Ca lies on a 6-fold site of Y, with 5 O at 2.21 to 2.49 Å and 1 N at 2.65 Å. One N lies between the sites, with 2 O at 1.36 to 1.39 Å, 1 Ca at 2.65 Å and 3 Y at 2.68 to 3.01 Å. A 4-fold site of O is empty, 2.49 Å from the Ca and 2.19 Å from the N. Those two atoms are 2.65 Å apart.", "point_group": "C1", "atoms_Å": {"N#1": "0.000 0.000 0.000", "O#2": "-0.479 0.648 -1.094", "O#3": "1.139 0.651 0.445", "Ca#4": "-2.528 -0.619 -0.476", "Y#5": "0.749 -0.595 2.506", "Y#6": "0.361 2.717 -0.357", "Y#7": "0.412 -2.940 -0.474"}, "largest_force_left_eV/Å": 0.005}, "electrons_in_r²SCAN": {"net_spin_μB": 1, "moments_in_the_atoms'_spheres_μB": {"N#1": 0.52, "O#2": 0.14, "O#3": 0.12}, "least_gap_within_one_spin_at_the_k_point_eV": 2.46, "energies_of_other_net_spins_above_it_unrelaxed_eV": {"3 μB": 3.77}}, "top_of_the_host's_phonon_bands_in_r²SCAN": "619 cm⁻¹, from the force constants of a perfect cell of 160 sites. Those lack the long-range field of the longest longitudinal optical waves, which may lie higher, or in a gap. Without that field a gap among the optical bands can also close, and a mode in it then isn't listed.", "local_modes": [{"r²SCAN_wavenumber_cm⁻¹": 1079, "degeneracy": 1, "lies": "74% above the host's phonon bands", "shares_of_its_kinetic_energy": {"N#1": 0.59, "O#2": 0.27, "O#3": 0.14}, "moves_for_a_longest_of_1": {"N#1": "-0.26 -0.79 0.55", "O#2": "-0.11 0.38 -0.49", "O#3": "0.34 0.30 0.03"}, "changes_of_bonds_with_those_moves": {"N#1–O#2": 1.34, "N#1–O#3": 0.84, "N#1–Ca#4": -0.34, "N#1–Y#5": -0.62, "N#1–Y#6": 0.89, "N#1–Y#7": -0.65}, "direction_of_N#1's_move": "18° from a ⟨110⟩ direction", "isotopes_in_r²SCAN": [{"change": "¹⁵N in place of ¹⁴N at N#1", "wavenumber_cm⁻¹": 1058, "shift_cm⁻¹": -21.4}], "by_method_cm⁻¹": {"r²SCAN": 1079, "HSE06": 1150, "PBEsol": 1064, "RPBE": 1043}, "methods'_range_as_%_of_their_mean": 9.8}, {"r²SCAN_wavenumber_cm⁻¹": 884, "degeneracy": 1, "lies": "43% above the host's phonon bands", "motion": "N#1 moves to and fro between O#2 and O#3, lengthening one distance as it shortens the other: an asymmetric stretch.", "shares_of_its_kinetic_energy": {"N#1": 0.61, "O#3": 0.21, "O#2": 0.14}, "moves_for_a_longest_of_1": {"N#1": "-0.79 -0.16 -0.58", "O#2": "0.22 -0.13 0.37", "O#3": "0.46 0.29 0.11"}, "changes_of_bonds_with_those_moves": {"N#1–O#2": -1.11, "N#1–O#3": 1.47, "N#1–Ca#4": -0.93, "N#1–Y#5": 0.75, "N#1–Y#6": 0.19, "N#1–Y#7": -0.15}, "direction_of_N#1's_move": "13° from a ⟨110⟩ direction", "isotopes_in_r²SCAN": [{"change": "¹⁵N in place of ¹⁴N at N#1", "wavenumber_cm⁻¹": 866, "shift_cm⁻¹": -18.2}], "by_method_cm⁻¹": {"r²SCAN": 884, "HSE06": 991, "PBEsol": 896, "RPBE": 857}, "methods'_range_as_%_of_their_mean": 14.8}, {"r²SCAN_wavenumber_cm⁻¹": 689, "degeneracy": 1, "lies": "11% above the host's phonon bands", "motion": "It's mostly a motion of other atoms, with under a tenth of its kinetic energy on N#1.", "shares_of_its_kinetic_energy": {"O#3": 0.49, "O#2": 0.41, "N#1": 0.06}, "moves_for_a_longest_of_1": {"N#1": "0.08 0.30 -0.23", "O#2": "-0.69 -0.32 -0.51", "O#3": "0.61 -0.31 0.73"}, "changes_of_bonds_with_those_moves": {"N#1–O#2": 0.2, "N#1–O#3": 0.46, "N#1–Y#5": 0.26, "N#1–Y#6": -0.3, "N#1–Y#7": 0.25}, "isotopes_in_r²SCAN": [{"change": "¹⁵N in place of ¹⁴N at N#1", "wavenumber_cm⁻¹": 687, "shift_cm⁻¹": -1.6}], "by_method_cm⁻¹": {"r²SCAN": 689, "HSE06": 717, "PBEsol": 676, "RPBE": 668}, "methods'_range_as_%_of_their_mean": 7.2}], "light_atoms_in_r²SCAN": [{"atom": "N#1", "neighbours_Å": {"O#2": 1.359, "O#3": 1.385, "Ca#4": 2.646, "Y#5": 2.682, "Y#6": 2.764, "Y#7": 3.006}, "principal_axes": [{"axis": "-0.29 -0.79 0.54", "force_constant_eV/Å²": 38.7, "own_wavenumber_cm⁻¹": 867, "quartiles_cm⁻¹": [330, 1080, 1080]}, {"axis": "0.78 0.13 0.61", "force_constant_eV/Å²": 25.8, "own_wavenumber_cm⁻¹": 708, "quartiles_cm⁻¹": [190, 880, 880]}, {"axis": "-0.55 0.60 0.58", "force_constant_eV/Å²": 2.16, "own_wavenumber_cm⁻¹": 205, "quartiles_cm⁻¹": [180, 210, 210]}]}], "bonds_by_method_Å": {"mean from N#1 to O#2 and O#3": {"r²SCAN": 1.372, "HSE06": 1.353, "PBEsol": 1.37, "RPBE": 1.384}}, "host_crystal": {"primitive_cell_Å": ["5.3045 5.3045 5.3045", "5.3045 -5.3045 -5.3045", "-5.3045 5.3045 -5.3045"], "supercell_matrices": {"80 sites": [[1, 0, 1], [0, 1, 1], [-1, -1, 0]]}}, "run_times": ["r²SCAN relaxation, force constants and local modes, in VASP, in the small cell (80 atoms): 8,541 s on 16 vCPUs (AMD EPYC).", "HSE06 relaxation and displacements, in VASP, in the small cell (80 atoms): 6,835 s on 32 vCPUs (AMD EPYC).", "PBEsol relaxation and displacements, in VASP, in the small cell (80 atoms): 1,042 s on 16 vCPUs (AMD EPYC).", "RPBE relaxation and displacements, in VASP, in the small cell (80 atoms): 1,421 s on 16 vCPUs (AMD EPYC).", "r²SCAN single point at another spin, in VASP, in the small cell (80 atoms): 415 s on 16 vCPUs (Intel Xeon)."]}